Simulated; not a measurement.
{"formula": "Fr3Sb2Cl9", "space_group": "P-3m1", "property": "Bader charges", "method": {"name": "r²SCAN+rVV10, with Bader's analysis of the density", "program": "our DFT code", "known_error": "In our tests on over 100 crystals, our DFT code's and VASP's mean charges of an element differed by 0.01 e in the median, and by about 0.3 e at most, in perchlorates, where our DFT code's match a calculation with all the electrons."}, "notes": ["Sites are numbered by element in the order of the structure's list, and are given only where an element's atoms differ by 0.05 e or more.", "A Bader charge is not an oxidation state: in a salt it's usually smaller, and in an alloy it also counts how the atoms share the space.", "Our own script averages the atoms' charges, and gives any maximum of the density on a bond between two like atoms of a non-metal or metalloid to those atoms.", "The values leave out spin–orbit coupling.", "The remaining notes are on the crystal's structure and ground state.", "Nearly all the compounds of Fr from which the hull is built are copies of like elements' compounds, so a missing competing phase is likelier than usual.", "The gap of a halide in r²SCAN+rVV10 is typically 25 to 35% too narrow, by our tests.", "With spin–orbit coupling a gap in r²SCAN+rVV10 is usually too narrow, so it needn't be nearer the real one than the gap without."], "structure": {"cell": {"a": 7.572, "c": 9.296}, "sites": [["Fr", "1a", 0, 0, 0], ["Fr", "2d", "1/3", "2/3", 0.3303], ["Sb", "2d", "1/3", "2/3", 0.8114], ["Cl", "3e", 0.5, 0, 0], ["Cl", "6i", 0.1732, 0.8268, 0.6636]], "relaxed_in": "r²SCAN+rVV10", "starting_structure": "a guess, made by putting other elements into another crystal's structure, with its cell estimated from like compounds, by learned potentials and a fit to DFT's volumes"}, "values": {"mean_charges_e": {"Fr": 0.89, "Sb": 1.67, "Cl": -0.67}, "charges_of_unlike_sites_e": {"Cl1": -0.71, "Cl2": -0.65}, "mean_basin_volumes_Å3": {"Fr": 42.4, "Sb": 18.2, "Cl": 32.9}}, "ground_state": {"method": "r²SCAN+rVV10", "program": "our DFT code", "energy_above_hull_meV_per_atom": 0, "magnetic_order": "none"}, "run_times": {"this_property": ["Our DFT code, r²SCAN+rVV10 single point with Bader charges (14 atoms, 100 k-points): 63 s on 4 vCPUs (Intel Xeon)."]}}